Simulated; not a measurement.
{"material": "amorphous La₆₁Si₃₉ oxynitride with 27% N", "family": "silicate, aluminate and oxynitride glasses", "design": {"Al": 0, "Mg": 0, "Sr": 0, "La": 61, "Y": 0, "Sc": 0, "Ta": 0, "Ti": 0, "nitrogen": 27}, "nominal_atomic_percent": {"La": 24.46, "Si": 15.64, "O": 43.72, "N": 16.17}, "method": "One small cell of this glass, which a learned potential quenched from the melt. r²SCAN in the DFT code relaxed the atoms without spin, in a cell whose volume the potential had set, and HSE06 was run on the result. A gap lies between a cell's highest filled and lowest empty levels at Γ, so tail and defect states count. The formation energy is from the elements' crystals and O₂ and N₂ molecules, with no correction. The quench is many orders of magnitude faster than any real melt's, and the glass has no hydrogen or pores, so a deposited film may be denser or lighter. This composition may crystallise, unmix or lose nitrogen when it is really melted.", "check_against_measurements": "None of these values has been checked against measurements.", "atoms_in_the_cell": {"La": 19, "N": 13, "O": 35, "Si": 13}, "shows_crystalline_order": false, "formation_energy_ev_per_atom": -2.861, "r2scan_gap_ev": 3.282, "hse06_gap_ev": 4.211, "relaxation": {"converged": true, "steps": 7, "energy_change_ev": -0.151, "largest_force_left_ev_per_angstrom": 0.052}, "structure_from_the_learned_potential": {"cubic_cell_side_angstrom": 10.659, "positions_angstrom": {"La": [[1.421, 10.029, 8.563], [8.41, 3.992, 5.049], [4.237, 1.452, 7.095], [1.895, 1.864, 0.48], [2.93, 8.519, 2.287], [9.898, 5.146, 1.009], [7.833, 0.099, 7.478], [9.793, 6.913, 8.221], [4.973, 10.479, 10.59], [0.066, 6.882, 4.098], [3.138, 5.078, 1.972], [9.92, 3.02, 8.652], [6.809, 7.492, 2.782], [4.807, 5.876, 5.414], [9.74, 10.554, 3.732], [6.257, 6.528, 9.88], [7.961, 1.871, 1.322], [3.233, 1.571, 3.703], [2.634, 4.62, 8.787]], "N": [[0.188, 4.848, 7.555], [1.883, 7.126, 8.575], [0.256, 4.375, 4.728], [3.405, 8.299, 6.311], [1.515, 9.175, 3.979], [2.353, 5.695, 6.132], [1.75, 3.133, 2.494], [5.715, 4.261, 9.281], [2.233, 0.164, 6.23], [0.666, 1.606, 4.479], [1.928, 2.887, 6.668], [6.789, 2.626, 3.385], [5.816, 4.546, 1.4]], "O": [[10.084, 9.107, 9.539], [3.646, 3.474, 0.112], [0.1, 0.878, 9.924], [1.341, 6.56, 2.154], [3.178, 0.813, 9.234], [8.852, 3.399, 10.62], [8.774, 6.321, 5.854], [7.927, 1.178, 5.331], [3.48, 0.311, 1.782], [5.548, 9.882, 7.406], [8.567, 6.293, 10.031], [8.159, 0.275, 9.896], [9.67, 10.482, 1.369], [5.268, 3.741, 6.693], [4.36, 6.903, 3.213], [6.621, 5.184, 3.945], [8.176, 8.467, 7.174], [5.796, 8.399, 0.778], [6.316, 1.824, 8.121], [7.872, 3.804, 7.425], [2.304, 8.831, 0.027], [4.372, 3.842, 3.665], [10.479, 1.011, 7.116], [8.942, 6.435, 2.652], [6.525, 7.713, 5.11], [1.012, 3.857, 10.167], [5.796, 1.983, 0.355], [8.934, 8.58, 4.599], [9.651, 3.066, 2.824], [5.421, 7.029, 7.585], [3.641, 6.398, 10.477], [5.246, 0.886, 4.88], [4.071, 8.628, 8.979], [0.936, 8.244, 6.408], [7.242, 0.026, 3.102]], "Si": [[0.46, 3.078, 3.602], [8.023, 7.77, 5.71], [1.071, 1.478, 6.126], [4.733, 8.493, 7.428], [2.085, 9.282, 5.535], [2.942, 7.666, 9.76], [9.624, 10.404, 10.403], [6.714, 1.142, 4.188], [5.312, 3.531, 0.109], [2.171, 7.167, 6.906], [6.347, 3.472, 7.922], [5.901, 3.999, 3.022], [1.137, 4.415, 6.206]]}}, "structure_relaxed_by_dft": {"cubic_cell_side_angstrom": 10.659, "positions_angstrom": {"La": [[1.407, 10.018, 8.574], [8.441, 3.989, 5.039], [4.206, 1.436, 7.061], [1.912, 1.876, 0.446], [2.979, 8.502, 2.283], [9.951, 5.171, 0.976], [7.841, 0.158, 7.477], [9.757, 6.927, 8.173], [5.013, 10.478, 10.581], [0.063, 6.889, 4.09], [3.141, 5.046, 2.009], [9.928, 3.052, 8.63], [6.824, 7.445, 2.773], [4.807, 5.902, 5.418], [9.723, 10.582, 3.717], [6.244, 6.535, 9.924], [7.986, 1.906, 1.332], [3.197, 1.524, 3.705], [2.734, 4.623, 8.775]], "N": [[0.109, 4.882, 7.479], [1.893, 7.098, 8.573], [0.292, 4.389, 4.673], [3.389, 8.315, 6.368], [1.574, 9.214, 3.971], [2.367, 5.685, 6.124], [1.776, 3.063, 2.493], [5.73, 4.248, 9.328], [2.186, 0.165, 6.269], [0.63, 1.603, 4.491], [1.879, 2.888, 6.673], [6.835, 2.657, 3.42], [5.835, 4.556, 1.441]], "O": [[10.039, 9.1, 9.522], [3.669, 3.475, 0.154], [0.101, 0.86, 9.914], [1.345, 6.557, 2.193], [3.187, 0.785, 9.221], [8.919, 3.411, 10.632], [8.739, 6.357, 5.835], [7.961, 1.148, 5.31], [3.485, 0.327, 1.739], [5.539, 9.885, 7.446], [8.564, 6.302, 9.984], [8.146, 0.287, 9.919], [9.681, 10.46, 1.361], [5.16, 3.769, 6.781], [4.367, 6.888, 3.231], [6.621, 5.197, 3.984], [8.204, 8.544, 7.106], [5.788, 8.395, 0.825], [6.245, 1.812, 8.133], [7.813, 3.756, 7.394], [2.28, 8.802, 0.032], [4.38, 3.838, 3.691], [10.416, 1.003, 7.102], [8.955, 6.355, 2.638], [6.503, 7.758, 5.097], [1.058, 3.905, 10.112], [5.815, 1.983, 0.38], [8.912, 8.579, 4.525], [9.671, 3.003, 2.806], [5.455, 7.035, 7.589], [3.613, 6.387, 10.509], [5.262, 0.889, 4.86], [4.1, 8.585, 9.028], [0.936, 8.217, 6.379], [7.26, 0.062, 3.067]], "Si": [[0.472, 3.064, 3.582], [8.008, 7.808, 5.669], [1.03, 1.477, 6.137], [4.737, 8.489, 7.469], [2.086, 9.294, 5.547], [2.93, 7.651, 9.775], [9.613, 10.397, 10.396], [6.73, 1.144, 4.181], [5.334, 3.53, 0.154], [2.166, 7.154, 6.903], [6.3, 3.464, 7.938], [5.912, 4.006, 3.067], [1.126, 4.428, 6.192]]}}, "run_times": ["a learned potential's quench at 7 K/ps in LAMMPS, 4 melts to a run, 4 runs (399 atoms): 2,393 to 2,686 s each on 4 vCPUs (Intel Xeon).", "a learned potential's quench of 6 small cells in LAMMPS (80 atoms): 328 s on 4 vCPUs (AMD EPYC).", "r²SCAN relaxation, 6 runs (80 to 82 atoms): 34 to 101 s each on 16 vCPUs (AMD EPYC).", "r²SCAN single point, 6 runs (80 to 82 atoms): 8 to 14 s each on 16 vCPUs (AMD EPYC, Intel Xeon).", "HSE06 single point, 6 runs (80 to 82 atoms): 15 to 30 s each on 16 vCPUs (AMD EPYC, Intel Xeon)."]}